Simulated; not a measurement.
{"series": "Pairs of Mg on a site of Sc with a defect on a site of Sc in bixbyite Sc2O3, at the charge -2", "what_changes": "the partner", "about": "These values are gathered from the members' own records, and the series may have further members that aren't given here. A pair of members is compared in the methods that have both. The methods disagree on it if two put it in opposite orders, each by more than any stated margin, and it's otherwise too close to tell if one is within that margin. Signs are counted likewise. A percentage is null where the mean size is within the margin. Agreement between methods doesn't show that they're right.", "quantities": [{"quantity": "the relaxation volume with the Fermi level tied to the valence band's edge, in Å³", "methods_and_checks": ["Plane-wave PAW DFT, from supercells' stresses, with each method on its own lattice. Against measurements, and as a share of their mean size, HSE06 missed the volumes of 12 dopants in Si, Ge, GaAs and diamond by 20% on average, the pressure shifts of 16 levels in Si, Ge, GaAs and InP by 19%, and the traceless dipoles of 6 defects in Si and diamond by 26%, with every clear sign right. Most of those levels' shifts are largely the band's own. No other host was checked, and so no oxide or nitride."], "members": [{"member": "Mg on a site of Sc", "note": "In the search this pair lay above its separated parts at every Fermi level, so it isn't bound, and would last only while they can't move.", "HSE06": -0.4, "DD-r²SCAN": -1.0, "r²SCAN": -0.9}, {"member": "Zr on a site of Sc", "note": "In the search this pair lay above its separated parts at every Fermi level, so it isn't bound, and would last only while they can't move.", "HSE06": 5.7, "DD-r²SCAN": 5.3, "r²SCAN": 5.5}], "agreement": {"margin": 0.7, "all methods": {"on_each_member's_sign": {"agree": 1, "disagree": 0, "too_close_to_tell": 1}, "on_each_pair's_order": {"agree": 1, "disagree": 0}}, "DD-r²SCAN against HSE06": {"on_each_member's_sign": {"agree": 1, "disagree": 0, "too_close_to_tell": 1}, "on_each_pair's_order": {"agree": 1, "disagree": 0}, "mean_difference": -0.5, "mean_absolute_difference_as_percent_of_the_mean_size": 16.4, "mean_absolute_difference_in_changes_between_members_as_percent_of_their_mean_size": 3.3}, "r²SCAN against HSE06": {"on_each_member's_sign": {"agree": 1, "disagree": 0, "too_close_to_tell": 1}, "on_each_pair's_order": {"agree": 1, "disagree": 0}, "mean_difference": -0.35, "mean_absolute_difference_as_percent_of_the_mean_size": 11.5, "mean_absolute_difference_in_changes_between_members_as_percent_of_their_mean_size": 4.9}}}]}